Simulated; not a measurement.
{"formula": "Ra3IrO6", "space_group": "C2/m", "property": "effective masses", "method": {"name": "r²SCAN without spin–orbit coupling or phonons, as the bare bands' conductivity masses, averaged over each edge's carriers at 300 K", "program": "The DFT code and BoltzTraP2 26.3.1"}, "notes": ["A carrier's mass is the harmonic mean over directions.", "The distance to the next band is the least at one k-point, among the states within 0.1 eV of the edge.", "Spin–orbit coupling on its heavy atoms can change the masses markedly.", "The moments are held in their order, which a real crystal may have lost at 300 K. Another order, even of nearly the same energy, can halve or double a heavy mass.", "The remaining notes are on the crystal's structure and ground state.", "Nearly all the compounds of Ra from which the hull is built are copies of like elements' compounds, so a missing competing phase is likelier than usual.", "With spin–orbit coupling a gap in r²SCAN is usually too narrow, so it needn't be nearer the real one than the gap without.", "The magnetic orders were compared without spin–orbit coupling, which is strong on Ir, and can change which is lowest.", "r²SCAN can choose the wrong magnetic order, or give one to a crystal that really has none."], "caution": "Some of these results are doubtful; see the notes after them.", "structure": {"cell": {"a": 10.723, "b": 6.188, "c": 6.48, "beta": 123.48}, "sites": [["Ra", "2a", 0, 0, 0], ["Ra", "4i", 0.2408, 0, 0.7281], ["Ir", "2d", 0, 0.5, 0.5], ["O", "4i", 0.2947, 0, 0.2165], ["O", "8j", 0.0492, 0.2787, 0.3439]], "relaxed_in": "r²SCAN", "starting_structure": "a guess, made by putting other elements into another crystal's structure, with its cell estimated from like compounds, by learned potentials and a fit to DFT's volumes"}, "values": {"electron_mass_mₑ": 1.8, "electron_masses_by_direction_mₑ": {"along b": 1.1, "at 4° from c": 1.6, "at 4° from the normal to the bc plane": 7.4}, "electron_density_of_states_mass_mₑ": 1.8, "effective_density_of_conduction_states_at_300_K_per_cm3": 6.1e+19, "distance_to_the_next_conduction_band_of_its_spin_eV": 0.24, "hole_mass_mₑ": 3.6, "hole_masses_by_direction_mₑ": {"along b": 1.6, "at 10° from the normal to the ab plane": 9.2, "at 10° from a": 11}, "hole_density_of_states_mass_mₑ": 5.1, "effective_density_of_valence_states_at_300_K_per_cm3": 2.9e+20, "distance_to_the_next_valence_band_of_its_spin_eV": 0.02}, "ground_state": {"method": "r²SCAN", "program": "dft", "energy_above_hull_meV_per_atom": 0, "magnetic_order": "antiferromagnetic"}, "notes_on_the_results": {"notes": ["The gap of these bands, 0.82 eV, is well under HSE06's, 1.94, so their edges may be other states than the real ones, or have other shapes.", "The magnetic cell is twice as large as the crystal's primitive cell. That folds the bands, so the next band can be the same one, brought from another wavevector.", "The remaining notes are on the crystal's structure and ground state.", "Without a U, the gap in r²SCAN of a compound with moments on an open d shell can be several times too narrow."], "on_the_method": {"known_error": "We have no test on magnets or on bands as narrow as its holes', whose masses depend strongly on the functional, and whose real carriers often hop as small polarons."}}, "run_times": {"this_property": ["r²SCAN single point with band energies, 5 runs (20 atoms, 120 k-points, spin-polarised): from 58 s (bands at 48 k-points) to 3.5 min (bands at 258 k-points) on 16 vCPUs (Intel Xeon), summing to 12 min.", "BoltzTraP2, band interpolation and Boltzmann transport (20 atoms, 12 bands, 548 irreducible k-points): 6 s on 4 vCPUs (Intel Xeon).", "Together these used 3.3 vCPU-hours."]}}